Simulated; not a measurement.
{"material": "I4/mmm WSi₂(001) on Fm-3m GeTe(100)", "family": "metals on semiconductors and insulators", "design": {"substrate": "GeTe Fm-3m", "film": "WSi2", "fit": 1}, "method": "One abrupt interface between two stoichiometric slabs in vacuum, at 0 K, with the film strained to the substrate. Indices are on the axes of each space group's standard setting. Each crystal was relaxed beforehand in r²SCAN+rVV10 in VASP. The learned potential PET-MAD ranked its faces and endings, and with D3 chose the arrangement, and but for magnetic metals and some other magnets set the film's thinning and inner displacements and each slab's far face, which DFT holds as they are. r²SCAN+rVV10 in our DFT code (PAW, 480 eV, dipole correction) relaxed up to 6 Å on each side of the interface, and the same atoms of each slab alone, for up to three pairs of endings. The values are those of the pair with the highest work of separation less the cost of its two cuts, which is the potential's less what the bare slabs gain in DFT. Band edges are those of the unstrained bulk crystals in HSE06, plus any spin–orbit shift from r²SCAN in VASP, lined up by the atoms' potentials in each slab's middle, and followed to the interface along any field there.", "check_against_measurements": {"summary": "The barriers were compared with published measurements on 249 pairs, whatever face was measured and with a pair's two barriers related by its measured gap, and were 0.45 eV off for electrons and 0.53 for holes (root mean square), with the largest misses on wide gaps. Their differences between two substrates under one metal beat predicting none, though for electrons only narrowly without the gaps of over 5 eV, but those between two metals on one substrate didn't: they were 0.44 eV off against 0.38, though 70% of those measured at 0.2 eV or more had the right sign. The works were compared with those of 62 pairs, mostly from liquid drops on ceramics or glass and then raised by 28% (the median by which the solid metals' calculated surface energies exceed their liquids' measured surface tensions), and were 0.76 J/m² too high on average, most of all on nitrides, SiC and diamond, and their differences were worse than predicting none (1.04 against 0.54 J/m²). The dipole is unchecked. Where two metals' barriers were calculated to differ by 0.65 eV or more, the measured difference was typically a third of that, so a ranking of metals is the calculation's, and may not hold in real contacts. The 25 electron barriers that were calculated at 0.6 eV or less, with 1.5 eV or more for holes, were 0.5 eV too low on average. About a fifth of the library was added after this comparison: most of its magnets, ordered alloys and semimetals, every crystal of over 24 atoms, and those with Pr, Nd or a noble gas. Eleven electron barriers with those metals, seven of them Cr's, were then 0.77 eV off, or 0.43 without Cr on BN, which was 2.2 eV too low. Three more were stopped unfinished.", "properties": {"electron barrier": {"bar": "missed, with an error in a change of substrate of 0.63 eV, against a bar of 0.40 and 1.31 for predicting no change", "least_change_taken_as_resolved": "0.65 eV"}, "hole barrier": {"bar": "missed, with an error in a change of substrate of 0.80 eV, against a bar of 0.40 and 1.71 for predicting no change", "least_change_taken_as_resolved": "0.8 eV"}}, "failed": {"a barrier's change between two metals on one substrate": "an error of 0.44 eV, against a bar of 0.40 and 0.38 for predicting no change", "work of separation": "an error in a change of 1.04 J/m², against a bar of 0.45 and 0.54 for predicting no change"}}, "known_limit": "Against measurements of liquid metals on crystals with a gap, this method's works of separation did worse than predicting no change. They are those of ideal, clean faces, and can be many times the measured ones, above all on diamond, SiC and nitrides. Our DFT code often warns that a k-mesh, which is shifted off Γ, lacks the crystal's symmetry. For 107 bulk crystals with that warning, the HSE06 gaps were within 0.1 eV of VASP's. Its effect on the slabs is untested.", "warnings": ["Spin–orbit coupling may close or invert GeTe's gap, which these edges don't allow for, so they may be out by a few tenths of an eV.", "Nothing tests how far the two crystals would react in time, or whether this interface could be grown. Other faces, endings or oxygen contents can give very different values."], "caution": "Some of these results are doubtful; see the notes after them.", "substrate": {"formula": "GeTe", "space_group": "Fm-3m", "lattice_lengths_A": [5.945, 5.945, 5.945], "face": "(100)", "cells_in_the_ending": 1, "outer_planes_before_relaxing": "GeTe, GeTe at 3.0 Å", "on_the_relaxed_bare_face": "each element's outermost atom lies at a depth of 0.0 Å for Te and 0.2 Å for Ge", "hse06_gap_eV": 0.28, "r2scan_rvv10_gap_without_spin_orbit_coupling_eV": 0.12, "spin_orbit_coupling_included": true, "bare_ionisation_energy_eV": 4.32, "bare_electron_affinity_eV": 4.04}, "film": {"formula": "WSi2", "space_group": "I4/mmm", "lattice_lengths_A": [3.204, 3.204, 7.795], "face": "(001)", "cells_in_the_ending": 1, "outer_planes_before_relaxing": "Si, W at 1.3 Å, Si at 2.6 Å", "on_the_relaxed_bare_face": "each element's outermost atom lies at a depth of 0.0 Å for Si and 1.3 Å for W", "note": "The lattice lengths are the unstrained crystal's, and the bare levels the strained film's.", "bare_work_function_eV": 4.63}, "fit": "9 cells of WSi₂(001) on 5 of GeTe(100), with [010] along [01-3], in 88.3 Å² and 161 atoms; the film is strained by −2.2% and −2.2% in the plane and +0.9% along its normal", "values": {"electron_barrier_eV": 0.33, "hole_barrier_eV": -0.04, "work_of_separation_J_per_m2": 1.56, "shortest_distance_across_A": 2.42, "interface_dipole_eV": 0.27}, "standard_errors": {"electron_barrier_eV": 0.2, "hole_barrier_eV": 0.2, "interface_dipole_eV": 0.2}, "definitions": {"electron_barrier_eV": "The substrate's conduction edge less the Fermi level.", "hole_barrier_eV": "The Fermi level less the substrate's valence edge.", "work_of_separation_J_per_m2": "The energy to part the interface into two relaxed slabs, with the film still strained.", "shortest_distance_across_A": "The shortest distance between an atom of the substrate and one of the film.", "interface_dipole_eV": "How far joining raises the film's levels against the substrate's, from where a common vacuum level puts them.", "standard_errors": "Rough allowances for tied endings, a field in a slab, charge in r²SCAN's bands or a semimetal's gap on the k-mesh. They aren't statistical, and leave out the method's own error."}, "search": ["the learned potential PET-MAD, with D3's dispersion, relaxed 32 placings, and has a work of separation of 1.34 J/m² for this one", "GeTe ends, before relaxing and in one cell of its face, in GeTe, GeTe at 3.0 Å", "WSi₂ ends, before relaxing and in one cell of its face, in Si, W at 1.3 Å, Si at 2.6 Å"], "other_endings": [], "bonding": "shortest distance across 2.42 Å (Si–Ge, the film's atom first); contacts within 1.17 times their covalent radii and 0.7 Å of both atoms' shortest: Si–Ge 5.7 per nm² at 2.42–2.48 Å, Si–Te 4.5 per nm² at 2.57–2.58 Å", "structure": {"cell_A": [[4.204, 8.407, 0.0], [-8.407, 4.204, 0.0], [0.0, 0.0, 48.0]], "symbols": "Ge Te Ge Te Ge Te Ge Te Ge Te Ge Te Ge Te Ge Te Ge Te Ge Te Ge Te Ge Te Ge Te Ge Te Ge Te Ge Te Ge Te Ge Te Ge Te Ge Te Ge Te Ge Te Ge Te Ge Te Ge Te Ge Te Ge Te Ge Te Ge Te Ge Te Ge Te Ge Te Ge Te Ge Te Ge Te Ge Te Ge Te Ge Te Ge Te Ge Te Si W Si Si W Si Si W Si Si W Si Si W Si Si W Si Si W Si Si W Si Si W Si Si W Si Si W Si Si W Si Si W Si Si W Si Si W Si Si W Si Si W Si Si W Si Si W Si Si W Si Si W Si Si W Si Si W Si Si W Si Si W Si Si W Si Si W Si", "substrate_atoms": 80, "positions_from_the_learned_potential_A": [[-2.1, 6.47, 7.05], [-4.2, 4.08, 6.88], [-4.21, 4.3, 9.71], [-2.1, 6.2, 9.83], [-2.1, 6.31, 12.85], [-4.2, 4.2, 12.85], [-4.2, 4.2, 15.83], [-2.1, 6.31, 15.83], [-2.1, 6.31, 18.8], [-4.2, 4.2, 18.8], [-4.2, 4.2, 21.77], [-2.1, 6.31, 21.77], [-2.1, 6.54, 24.6], [-4.23, 4.13, 24.68], [-3.81, 2.82, 28.28], [-2.69, 5.37, 28.06], [-2.1, 10.68, 7.05], [-4.2, 8.29, 6.88], [-4.21, 8.5, 9.71], [-2.1, 10.41, 9.83], [-2.1, 10.51, 12.85], [-4.2, 8.41, 12.85], [-4.2, 8.41, 15.83], [-2.1, 10.51, 15.83], [-2.1, 10.51, 18.8], [-4.2, 8.41, 18.8], [-4.2, 8.41, 21.77], [-2.1, 10.51, 21.77], [-2.11, 10.7, 24.62], [-4.17, 8.39, 24.67], [-4.64, 9.52, 28.2], [-2.12, 10.53, 27.47], [-6.3, 6.47, 7.05], [-4.2, 12.49, 6.88], [-0.0, 0.09, 9.71], [-6.3, 6.2, 9.83], [-6.31, 6.31, 12.85], [0.0, 0.0, 12.85], [0.0, 0.0, 15.83], [-6.31, 6.31, 15.83], [-6.31, 6.31, 18.8], [0.0, 0.0, 18.8], [0.0, 0.0, 21.77], [-6.31, 6.31, 21.77], [-6.28, 6.54, 24.64], [-4.19, 12.54, 24.68], [-7.26, 4.54, 28.29], [-5.89, 6.93, 28.04], [2.1, 6.47, 7.05], [0.0, 4.08, 6.88], [-0.0, 4.3, 9.71], [2.1, 6.2, 9.83], [2.1, 6.31, 12.85], [0.0, 4.2, 12.85], [0.0, 4.2, 15.83], [2.1, 6.31, 15.83], [2.1, 6.31, 18.8], [0.0, 4.2, 18.8], [0.0, 4.2, 21.77], [2.1, 6.31, 21.77], [2.09, 6.55, 24.62], [-0.0, 4.15, 24.73], [-0.08, 4.07, 28.18], [1.24, 6.64, 28.06], [-2.1, 2.27, 7.05], [0.0, 8.29, 6.88], [-0.0, 8.5, 9.71], [-2.1, 2.0, 9.83], [-2.1, 2.1, 12.85], [0.0, 8.41, 12.85], [0.0, 8.41, 15.83], [-2.1, 2.1, 15.83], [-2.1, 2.1, 18.8], [0.0, 8.41, 18.8], [0.0, 8.41, 21.77], [-2.1, 2.1, 21.77], [-2.11, 2.32, 24.6], [-0.03, 8.39, 24.66], [-1.35, 7.91, 28.19], [-1.41, 1.43, 28.04], [-4.26, 9.68, 41.12], [2.04, 4.78, 39.79], [-4.27, 9.68, 38.54], [2.04, 4.78, 37.22], [-4.27, 9.68, 35.91], [2.04, 4.78, 34.6], [-4.26, 9.68, 33.28], [2.04, 4.78, 32.03], [-4.27, 9.68, 30.63], [-7.07, 4.08, 41.12], [3.44, 7.58, 39.79], [-7.07, 4.08, 38.54], [3.44, 7.58, 37.22], [-7.07, 4.08, 35.91], [3.44, 7.58, 34.6], [-7.07, 4.07, 33.29], [3.44, 7.58, 32.02], [-7.07, 4.08, 30.67], [-5.66, 6.88, 41.12], [0.64, 1.97, 39.79], [-5.67, 6.88, 38.54], [0.64, 1.98, 37.22], [-5.67, 6.88, 35.91], [0.64, 1.98, 34.6], [-5.66, 6.88, 33.29], [0.63, 1.98, 32.04], [-5.68, 6.88, 30.69], [-1.46, 8.28, 41.12], [-3.57, 7.58, 39.79], [-1.46, 8.28, 38.54], [-3.57, 7.58, 37.22], [-1.47, 8.28, 35.91], [-3.57, 7.58, 34.6], [-1.47, 8.28, 33.27], [-3.56, 7.58, 32.01], [-1.46, 8.28, 30.63], [-4.26, 2.68, 41.12], [-2.17, 10.38, 39.79], [-4.27, 2.67, 38.54], [-2.17, 10.38, 37.22], [-4.27, 2.68, 35.91], [-2.17, 10.38, 34.6], [-4.27, 2.67, 33.29], [-2.16, 10.38, 32.0], [-4.26, 2.68, 30.66], [-2.86, 5.48, 41.12], [-4.97, 4.78, 39.79], [-2.87, 5.48, 38.54], [-4.97, 4.78, 37.22], [-2.87, 5.48, 35.91], [-4.97, 4.78, 34.6], [-2.87, 5.48, 33.29], [-4.97, 4.78, 32.02], [-2.85, 5.47, 30.69], [1.34, 6.88, 41.12], [-0.76, 6.18, 39.79], [1.34, 6.88, 38.54], [-0.76, 6.18, 37.22], [1.34, 6.88, 35.91], [-0.76, 6.18, 34.6], [1.34, 6.88, 33.29], [-0.76, 6.18, 32.03], [1.33, 6.86, 30.68], [-1.46, 1.28, 41.12], [0.64, 8.98, 39.79], [-1.46, 1.27, 38.54], [0.64, 8.98, 37.22], [-1.47, 1.28, 35.91], [0.63, 8.98, 34.6], [-1.47, 1.27, 33.29], [0.63, 8.98, 32.02], [-1.46, 1.29, 30.69], [-0.06, 4.08, 41.12], [-2.17, 3.38, 39.79], [-0.06, 4.08, 38.54], [-2.17, 3.38, 37.22], [-0.07, 4.08, 35.91], [-2.17, 3.38, 34.6], [-0.06, 4.08, 33.29], [-2.16, 3.38, 32.04], [-0.07, 4.07, 30.65]], "relaxed_positions_A": [[-2.1, 6.47, 7.05], [-4.2, 4.08, 6.88], [-4.21, 4.3, 9.71], [-2.1, 6.2, 9.83], [-2.1, 6.31, 12.85], [-4.2, 4.2, 12.85], [-4.2, 4.2, 15.83], [-2.1, 6.31, 15.83], [-2.1, 6.31, 18.8], [-4.2, 4.2, 18.8], [-4.2, 4.2, 21.77], [-2.1, 6.31, 21.77], [-2.08, 6.51, 24.59], [-4.22, 4.18, 24.7], [-3.85, 2.84, 28.34], [-2.66, 5.41, 28.21], [-2.1, 10.68, 7.05], [-4.2, 8.29, 6.88], [-4.21, 8.5, 9.71], [-2.1, 10.41, 9.83], [-2.1, 10.51, 12.85], [-4.2, 8.41, 12.85], [-4.2, 8.41, 15.83], [-2.1, 10.51, 15.83], [-2.1, 10.51, 18.8], [-4.2, 8.41, 18.8], [-4.2, 8.41, 21.77], [-2.1, 10.51, 21.77], [-2.09, 10.68, 24.62], [-4.2, 8.39, 24.69], [-4.66, 9.53, 28.32], [-2.15, 10.44, 27.49], [-6.3, 6.47, 7.05], [-4.2, 12.49, 6.88], [-0.0, 0.09, 9.71], [-6.3, 6.2, 9.83], [-6.31, 6.31, 12.85], [0.0, 0.0, 12.85], [0.0, 0.0, 15.83], [-6.31, 6.31, 15.83], [-6.31, 6.31, 18.8], [0.0, 0.0, 18.8], [0.0, 0.0, 21.77], [-6.31, 6.31, 21.77], [-6.29, 6.49, 24.59], [-4.21, 12.58, 24.7], [-7.23, 4.5, 28.35], [-5.86, 6.96, 28.21], [2.1, 6.47, 7.05], [0.0, 4.08, 6.88], [-0.0, 4.3, 9.71], [2.1, 6.2, 9.83], [2.1, 6.31, 12.85], [0.0, 4.2, 12.85], [0.0, 4.2, 15.83], [2.1, 6.31, 15.83], [2.1, 6.31, 18.8], [0.0, 4.2, 18.8], [0.0, 4.2, 21.77], [2.1, 6.31, 21.77], [2.12, 6.5, 24.59], [-0.01, 4.18, 24.7], [-0.06, 4.08, 28.25], [1.26, 6.68, 28.21], [-2.1, 2.27, 7.05], [0.0, 8.29, 6.88], [-0.0, 8.5, 9.71], [-2.1, 2.0, 9.83], [-2.1, 2.1, 12.85], [0.0, 8.41, 12.85], [0.0, 8.41, 15.83], [-2.1, 2.1, 15.83], [-2.1, 2.1, 18.8], [0.0, 8.41, 18.8], [0.0, 8.41, 21.77], [-2.1, 2.1, 21.77], [-2.1, 2.3, 24.58], [-0.01, 8.4, 24.69], [-1.31, 7.89, 28.32], [-1.39, 1.47, 28.21], [-4.26, 9.69, 41.22], [2.04, 4.78, 39.88], [-4.26, 9.69, 38.63], [2.04, 4.78, 37.31], [-4.26, 9.69, 36.0], [2.05, 4.79, 34.68], [-4.26, 9.69, 33.35], [2.04, 4.78, 32.11], [-4.28, 9.69, 30.72], [-7.06, 4.09, 41.22], [3.45, 7.59, 39.88], [-7.06, 4.08, 38.63], [3.45, 7.59, 37.31], [-7.06, 4.09, 36.0], [3.45, 7.58, 34.67], [-7.06, 4.08, 33.36], [3.43, 7.59, 32.08], [-7.07, 4.1, 30.73], [-5.66, 6.89, 41.22], [0.64, 1.98, 39.88], [-5.66, 6.88, 38.63], [0.64, 1.98, 37.31], [-5.66, 6.89, 36.0], [0.64, 1.98, 34.68], [-5.66, 6.88, 33.38], [0.64, 1.98, 32.12], [-5.73, 6.92, 30.78], [-1.45, 8.29, 41.22], [-3.56, 7.59, 39.88], [-1.46, 8.29, 38.63], [-3.56, 7.59, 37.31], [-1.46, 8.29, 36.0], [-3.56, 7.6, 34.67], [-1.46, 8.29, 33.35], [-3.57, 7.58, 32.08], [-1.46, 8.27, 30.72], [-4.26, 2.68, 41.22], [-2.16, 10.39, 39.88], [-4.26, 2.68, 38.63], [-2.16, 10.39, 37.31], [-4.26, 2.68, 36.0], [-2.16, 10.39, 34.67], [-4.27, 2.68, 33.36], [-2.16, 10.39, 32.08], [-4.24, 2.69, 30.73], [-2.86, 5.49, 41.22], [-4.96, 4.78, 39.88], [-2.86, 5.48, 38.63], [-4.96, 4.78, 37.31], [-2.86, 5.49, 36.0], [-4.97, 4.78, 34.67], [-2.87, 5.49, 33.38], [-4.96, 4.8, 32.08], [-2.79, 5.46, 30.78], [1.35, 6.89, 41.22], [-0.76, 6.19, 39.88], [1.34, 6.88, 38.63], [-0.76, 6.19, 37.31], [1.34, 6.89, 36.0], [-0.76, 6.19, 34.68], [1.35, 6.89, 33.38], [-0.76, 6.19, 32.11], [1.31, 6.82, 30.78], [-1.45, 1.28, 41.22], [0.64, 8.99, 39.88], [-1.46, 1.28, 38.63], [0.64, 8.99, 37.31], [-1.46, 1.28, 36.0], [0.63, 8.99, 34.67], [-1.47, 1.28, 33.38], [0.65, 8.98, 32.08], [-1.43, 1.35, 30.78], [-0.05, 4.09, 41.22], [-2.16, 3.38, 39.88], [-0.06, 4.08, 38.63], [-2.16, 3.38, 37.31], [-0.06, 4.09, 36.0], [-2.17, 3.38, 34.68], [-0.06, 4.09, 33.37], [-2.16, 3.39, 32.12], [-0.06, 4.09, 30.73]], "largest_force_eV_per_A": 0.034}, "notes_on_the_results": {"warnings": ["The Fermi level has reached r²SCAN's own valence band, whose carriers hold it back, so the barriers are less sure. The edges are read just behind the relaxed atoms.", "A negative barrier's size isn't reliable, since the edges were corrected after the charge had settled, and the k-mesh misses the band's extremum. It means that there is little or no barrier, and that the other is about the gap.", "The joined cell has rearranged, moving an atom of Ge in GeTe by 1.5 Å, and another search could end elsewhere."]}, "run_times": ["structure search with the learned potential PET-MAD and D3 (161 atoms): 308 s on 16 vCPUs (AMD EPYC).", "r²SCAN+rVV10 potentials and edges of a bulk crystal in our DFT code (2 atoms): 3 s on 16 vCPUs (AMD EPYC).", "HSE06 band edges of a bulk crystal in our DFT code (2 atoms): 5 s on 16 vCPUs (AMD EPYC).", "r²SCAN+rVV10 relaxation of a slab in our DFT code, 3 runs (80 to 161 atoms): 85 to 627 s each on 16 vCPUs (AMD EPYC).", "r²SCAN+rVV10 single point of a slab in our DFT code (161 atoms): 302 s on 60 vCPUs (Intel Xeon).", "r²SCAN+rVV10 single point of a slab in our DFT code, 2 runs (80 to 81 atoms): 70 to 168 s each on 16 vCPUs (AMD EPYC)."]}